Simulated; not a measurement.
{"formula": "Ge3O4", "space_group": "Pbam", "property": "lattice thermal conductivity", "of": {"temperature_K": 300}, "method": {"name": "the phonons' Boltzmann equation with three-phonon, four-phonon and isotope scattering, and wave-like tunnelling between branches, on forces from r²SCAN", "program": "The DFT code, phono3py 4.13 and FourPhonon 1.3, with our own scripts for the force constants", "known_error": "In our test of r²SCAN near 300 K on 44 crystals that are bonded in three dimensions, it lay typically 13% above single crystals' measured values and 50% above polycrystals', and one in ten was off by a factor of 2."}, "notes": ["The conductivity is a mean over directions, for the perfect lattice as it is at 0 K, whether or not that survives to this temperature.", "The force constants were fitted to the forces in 100 randomly displaced supercells, with Born charges found by perturbation theory with r²SCAN.", "The strongest bonds set the cubic forces' share, which says little of a loosely held atom.", "The carriers' medians are weighted by the heat that each mode carries, and that of the free path needn't be the product of the other two. These medians follow whichever modes still carry the heat, so more scattering can raise them.", "The carriers' speed along a direction is only its part that way, and the figures that name no direction are of the mean.", "Branches are counted from the lowest at each wavevector.", "The phonons' mesh has 595 wavevectors, and a listed mode's share of the heat is that of all its equivalent wavevectors together. The modes nearest Γ also stand for the longer waves that the mesh misses, so their shares, and those of the lowest frequencies, depend on the mesh.", "Tunnelling between branches is in the conductivity, and is left out of the shares of the heat and of the medians.", "An element's sites are numbered in the order in which the structure lists them.", "Wavevectors q are in the reciprocal axes of the conventional cell.", "The remaining notes are on the crystal's structure and ground state.", "The gap in r²SCAN is typically 20 to 30% too narrow, by our tests."], "caution": "The crystal's structure or ground state is in some doubt; see the notes after the results.", "structure": {"cell": {"a": 8.448, "b": 7.383, "c": 2.903}, "sites": [["Ge", "2a", 0, 0, 0], ["Ge", "4h", 0.1616, 0.3553, 0.5], ["O", "4g", 0.1638, 0.1777, 0], ["O", "4h", 0.1014, 0.8758, 0.5]], "relaxed_in": "r²SCAN", "starting_structure": "a guess, made by putting other elements into another crystal's structure, and relaxing or resizing it with learned potentials"}, "values": {"conductivity_W_per_m_K": 11, "conductivity_by_axis_W_per_m_K": {"a": 7.1, "b": 4.3, "c": 21}, "isotopically_pure_conductivity_W_per_m_K": 11, "conductivity_in_100_nm_grains_W_per_m_K": 7.1, "conductivity_by_axis_within_one_100_nm_grain_W_per_m_K": {"a": 4.0, "b": 2.6, "c": 15}, "frequency_below_which_heat_is_carried_in_100_nm_grains_cm-1": {"50%": 95, "90%": 231}, "percent_of_heat_by_the_lowest_three_branches_in_100_nm_grains": 47, "lattice_thermal_diffusivity_mm2_per_s": 4.3, "isochoric_heat_capacity_MJ_per_m3_K": 2.5, "heat_carriers": {"median_free_path_nm": 39, "median_speed_km_per_s": 3.0, "median_lifetime_ps": 12, "percent_of_heat_capacity_that_carries_half_the_heat": 1.7}, "heat_carriers_along_the_best_direction": {"median_speed_km_per_s": 2.8, "median_lifetime_ps": 9.5, "percent_of_heat_capacity_that_carries_half_the_heat": 2.1}, "heat_carriers_along_the_worst_direction": {"median_speed_km_per_s": 2.0, "median_lifetime_ps": 22, "percent_of_heat_capacity_that_carries_half_the_heat": 0.36}, "frequency_below_which_heat_is_carried_cm-1": {"50%": 69, "90%": 190}, "percent_of_heat_by_frequency_cm-1": {"0 to 50": 31, "50 to 100": 37, "100 to 150": 17, "150 to 200": 7, "200 to 250": 2, "250 to 300": 2, "over 300": 4}, "percent_of_heat_by_branch": {"1": 21, "2": 18, "3": 21, "4": 6, "5": 6, "6": 4, "7 to 42": 24}, "modes_that_carry_the_most_heat": [{"branch": 3, "at": "q = (0, 0, 1/17)", "equivalent_wavevectors": 2, "frequency_cm-1": 47, "speed_km_per_s": 6.8, "lifetime_ps": 49, "percent_of_heat": 3.0}, {"branch": 3, "at": "q = (0, 1/7, 1/17)", "equivalent_wavevectors": 4, "frequency_cm-1": 51, "speed_km_per_s": 6.3, "lifetime_ps": 31, "percent_of_heat": 2.8}, {"branch": 3, "at": "q = (1/5, 0, 1/17)", "equivalent_wavevectors": 4, "frequency_cm-1": 59, "speed_km_per_s": 5.6, "lifetime_ps": 33, "percent_of_heat": 2.6}, {"branch": 3, "at": "q = (1/5, 1/7, 1/17)", "equivalent_wavevectors": 8, "frequency_cm-1": 63, "speed_km_per_s": 4.4, "lifetime_ps": 24, "percent_of_heat": 2.0}, {"branch": 1, "at": "q = (1/5, 1/7, 0)", "equivalent_wavevectors": 4, "frequency_cm-1": 18, "speed_km_per_s": 3.1, "lifetime_ps": 82, "percent_of_heat": 2.0}, {"branch": 3, "at": "q = (1/5, 0, 0)", "equivalent_wavevectors": 2, "frequency_cm-1": 40, "speed_km_per_s": 4.8, "lifetime_ps": 44, "percent_of_heat": 1.7}, {"branch": 2, "at": "q = (1/5, 1/7, 1/17)", "equivalent_wavevectors": 8, "frequency_cm-1": 45, "speed_km_per_s": 3.5, "lifetime_ps": 27, "percent_of_heat": 1.5}, {"branch": 3, "at": "q = (1/5, 1/7, 0)", "equivalent_wavevectors": 4, "frequency_cm-1": 54, "speed_km_per_s": 4.7, "lifetime_ps": 25, "percent_of_heat": 1.4}], "heat_capacity_weighted_anharmonic_linewidth_percent_of_frequency": 1.9, "cubic_forces_at_classical_thermal_displacements_percent_of_harmonic": 15, "four_phonon_percent_of_heat_carrying_phonons_scattering": 4, "tunnelling_percent_of_conductivity": 3}, "ground_state": {"method": "r²SCAN", "program": "dft", "energy_above_hull_meV_per_atom": 173, "magnetic_order": "none"}, "notes_on_the_results": {"notes": ["The conductivity would be 5% higher without four-phonon scattering, and 4% lower in the relaxation-time approximation.", "Our own correction for the longest sound waves, which phono3py's mesh samples poorly, gives 11% of the conductivity.", "The grains' walls are taken to scatter every phonon. The conductivity in grains includes 0.34 W/(m K) of tunnelling, which was calculated again with the walls' scattering added to the modes' widths. The values by axis within one grain include tunnelling.", "Tunnelling isn't calculated again for the mean values without four-phonon scattering and with one isotope of each element, but is held at 0.34 W/(m K).", "By the fitted force constants, the lowest optical mode at Γ is 87 cm⁻¹, with 69% of its kinetic energy on Ge (69% on Ge2) and 31% on O (23% on O1); and the lowest mode of the waves that double the cell, at q = (1/2, 1/2, 0), is 38 cm⁻¹, with 79% of its kinetic energy on Ge (47% on Ge2 and 32% on Ge1) and 21% on O (11% on O1 and 10% on O2). Under 40 cm⁻¹ the fit can be off by tens of cm⁻¹, and can hide a weak instability. A mode can be low because its atoms are heavy, so these shares needn't show which atom is held most loosely.", "A separate calculation of its harmonic spectrum, by frozen waves, found no imaginary mode at its own wavevectors.", "The remaining notes are on the crystal's structure and ground state.", "The crystal's relaxation moved far from the starting structure.", "Another structure of this formula, one built by analogy with a form of Pb₃O₄, in space group P4_2/mbc, lies 73 meV per atom below the crystal."]}, "run_times": {"this_property": ["Drawing of randomly displaced supercells: 2 s on 4 vCPUs (AMD EPYC).", "r²SCAN single point, 84 runs: from 7 s (56 atoms, 2×2×2 k-mesh) to 23 s (70 atoms, 18 k-points) on 16 vCPUs, summing to 16 min.", "r²SCAN single point, 20 runs: from 11 s (42 atoms, 2×2×2 k-mesh) to 31 s (42 atoms, 12 k-points) on 4 vCPUs (AMD EPYC), summing to 6.5 min.", "r²SCAN DFPT permittivity and Born charges with their ground state (14 atoms, 84 k-points, further k-points of its own for the field's response): 21 s on 16 vCPUs (AMD EPYC).", "phono3py and FourPhonon, phonon Boltzmann transport with three-phonon scattering and randomly sampled four-phonon processes, after a fit of force constants to given forces (14 atoms, 595 three-phonon q-points): 4.7 min on 16 vCPUs (AMD EPYC).", "Together these used 6.2 vCPU-hours."]}}